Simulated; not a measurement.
{"material": "Fddd TiSi₂(111) on P2₁/c ZrO₂(11-1)", "family": "metals on semiconductors and insulators", "design": {"substrate": "ZrO2", "film": "TiSi2", "fit": 1}, "method": "One abrupt interface between two stoichiometric slabs in vacuum, at 0 K, with the film strained to the substrate. Indices are on the axes of each space group's standard setting. Each crystal was relaxed beforehand in r²SCAN+rVV10 in VASP. The learned potential PET-MAD ranked its faces and endings, and with D3 chose the arrangement, and but for magnetic metals and some other magnets set the film's thinning and inner displacements and each slab's far face, which DFT holds as they are. r²SCAN+rVV10 in our DFT code (PAW, 480 eV, dipole correction) relaxed up to 6 Å on each side of the interface, and the same atoms of each slab alone, for up to three pairs of endings. The values are those of the pair with the highest work of separation less the cost of its two cuts, which is the potential's less what the bare slabs gain in DFT. Band edges are those of the unstrained bulk crystals in HSE06, plus any spin–orbit shift from r²SCAN in VASP, lined up by the atoms' potentials in each slab's middle, and followed to the interface along any field there.", "check_against_measurements": {"summary": "The barriers were compared with published measurements on 249 pairs, whatever face was measured and with a pair's two barriers related by its measured gap, and were 0.45 eV off for electrons and 0.53 for holes (root mean square), with the largest misses on wide gaps. Their differences between two substrates under one metal beat predicting none, though for electrons only narrowly without the gaps of over 5 eV, but those between two metals on one substrate didn't: they were 0.44 eV off against 0.38, though 70% of those measured at 0.2 eV or more had the right sign. The works were compared with those of 62 pairs, mostly from liquid drops on ceramics or glass and then raised by 28% (the median by which the solid metals' calculated surface energies exceed their liquids' measured surface tensions), and were 0.76 J/m² too high on average, most of all on nitrides, SiC and diamond, and their differences were worse than predicting none (1.04 against 0.54 J/m²). The dipole is unchecked. Where two metals' barriers were calculated to differ by 0.65 eV or more, the measured difference was typically a third of that, so a ranking of metals is the calculation's, and may not hold in real contacts. The 25 electron barriers that were calculated at 0.6 eV or less, with 1.5 eV or more for holes, were 0.5 eV too low on average. About a fifth of the library was added after this comparison: most of its magnets, ordered alloys and semimetals, every crystal of over 24 atoms, and those with Pr, Nd or a noble gas. Eleven electron barriers with those metals, seven of them Cr's, were then 0.77 eV off, or 0.43 without Cr on BN, which was 2.2 eV too low. Three more were stopped unfinished.", "properties": {"electron barrier": {"bar": "missed, with an error in a change of substrate of 0.63 eV, against a bar of 0.40 and 1.31 for predicting no change", "least_change_taken_as_resolved": "0.65 eV"}, "hole barrier": {"bar": "missed, with an error in a change of substrate of 0.80 eV, against a bar of 0.40 and 1.71 for predicting no change", "least_change_taken_as_resolved": "0.8 eV"}}, "failed": {"a barrier's change between two metals on one substrate": "an error of 0.44 eV, against a bar of 0.40 and 0.38 for predicting no change", "work of separation": "an error in a change of 1.04 J/m², against a bar of 0.45 and 0.54 for predicting no change"}}, "known_limit": "Against measurements of liquid metals on crystals with a gap, this method's works of separation did worse than predicting no change. They are those of ideal, clean faces, and can be many times the measured ones, above all on diamond, SiC and nitrides.", "warnings": ["Nothing tests how far the two crystals would react in time, or whether this interface could be grown. Other faces, endings or oxygen contents can give very different values."], "substrate": {"formula": "ZrO2", "space_group": "P2_1/c", "lattice_lengths_A": [5.141, 5.22, 5.318], "face": "(11-1)", "cells_in_the_ending": 1, "outer_planes_before_relaxing": "O, O₂ at 0.5 Å, Zr₂O at 1.0 Å, Zr₂O at 1.4 Å", "on_the_relaxed_bare_face": "each element's outermost atom lies at a depth of 0.0 Å for O and 0.9 Å for Zr", "hse06_gap_eV": 5.2, "r2scan_rvv10_gap_without_spin_orbit_coupling_eV": 4.13, "spin_orbit_coupling_included": true, "bare_ionisation_energy_eV": 7.84, "bare_electron_affinity_eV": 2.64}, "film": {"formula": "TiSi2", "space_group": "Fddd", "lattice_lengths_A": [4.777, 8.226, 8.508], "face": "(111)", "cells_in_the_ending": 1, "outer_planes_before_relaxing": "Si, Si at 0.9 Å, Ti at 1.3 Å, Ti at 2.2 Å (the cut goes through a plane of Si₂, and leaves it partly filled, with Si)", "on_the_relaxed_bare_face": "each element's outermost atom lies at a depth of 0.0 Å for Si and 1.0 Å for Ti", "note": "The lattice lengths are the unstrained crystal's, and the bare levels the strained film's.", "bare_work_function_eV": 4.6}, "fit": "4 cells of TiSi₂(111) on 2 of ZrO₂(11-1), with [2-1-1] along [011], in 89.0 Å² and 240 atoms; the film is strained by +2.9% and −4.0% in the plane and +0.1% along its normal", "values": {"electron_barrier_eV": 0.99, "hole_barrier_eV": 4.21, "work_of_separation_J_per_m2": 0.89, "shortest_distance_across_A": 1.68, "interface_dipole_eV": 0.97}, "standard_errors": {}, "definitions": {"electron_barrier_eV": "The substrate's conduction edge less the Fermi level.", "hole_barrier_eV": "The Fermi level less the substrate's valence edge.", "work_of_separation_J_per_m2": "The energy to part the interface into two relaxed slabs, with the film still strained.", "shortest_distance_across_A": "The shortest distance between an atom of the substrate and one of the film.", "interface_dipole_eV": "How far joining raises the film's levels against the substrate's, from where a common vacuum level puts them."}, "search": ["the learned potential PET-MAD, with D3's dispersion, relaxed 32 placings, and has a work of separation of 1.21 J/m² for this one", "ZrO₂ ends, before relaxing and in one cell of its face, in O, O₂ at 0.5 Å, Zr₂O at 1.0 Å, Zr₂O at 1.4 Å", "TiSi₂ ends, before relaxing and in one cell of its face, in Si, Si at 0.9 Å, Ti at 1.3 Å, Ti at 2.2 Å (the cut goes through a plane of Si₂, and leaves it partly filled, with Si)"], "other_endings": [], "bonding": "shortest distance across 1.68 Å (Si–O, the film's atom first); contacts within 1.17 times their covalent radii and 0.7 Å of both atoms' shortest: Si–O 4.5 per nm² at 1.68–1.84 Å, Si–Zr 1.1 per nm² at 3.02 Å, Ti–Zr 2.2 per nm² at 3.52–3.82 Å", "structure": {"cell_A": [[-3.523, 6.566, 0.0], [-10.024, -6.566, 0.0], [0.0, 0.0, 48.0]], "symbols": "O O O Zr O Zr Zr O Zr O O O O O O Zr O Zr Zr O Zr O O O O O O Zr O Zr Zr O Zr O O O O O O Zr O Zr Zr O Zr O O O O O O Zr O Zr Zr O Zr O O O O O O Zr O Zr Zr O Zr O O O O O O Zr O Zr Zr O Zr O O O O O O Zr O Zr Zr O Zr O O O O O O Zr O Zr Zr O Zr O O O O O O Zr O Zr Zr O Zr O O O O O O Zr O Zr Zr O Zr O O O O O O Zr O Zr Zr O Zr O O O Si Si Ti Ti Si Si Si Si Ti Ti Si Si Si Si Ti Ti Si Si Si Si Ti Ti Si Si Si Si Ti Ti Si Si Si Si Ti Ti Si Si Si Si Ti Ti Si Si Si Si Ti Ti Si Si Si Si Ti Ti Si Si Si Si Ti Ti Si Si Si Si Ti Ti Si Si Si Si Ti Ti Si Si Si Si Ti Ti Si Si Si Si Ti Ti Si Si Si Si Ti Ti Si Si Si Si Ti Ti Si Si", "substrate_atoms": 144, "positions_from_the_learned_potential_A": [[-2.37, 2.14, 7.13], [-5.36, 1.27, 7.58], [-10.65, -2.06, 7.67], [-10.64, -4.34, 8.02], [-0.77, 0.11, 8.06], [-12.29, -0.68, 8.3], [-8.86, -1.39, 8.58], [-3.65, 4.3, 8.28], [-3.76, 2.24, 8.56], [-3.54, 0.07, 9.09], [-9.02, -3.37, 9.28], [-1.8, 2.36, 9.63], [-12.53, -0.39, 10.27], [-8.56, -1.11, 10.66], [-4.0, 2.03, 10.85], [-10.56, -0.17, 11.2], [-10.74, -2.22, 11.35], [-8.78, -3.17, 11.43], [-2.04, 2.78, 11.62], [-10.1, -4.71, 11.75], [-7.06, -0.17, 11.89], [-3.55, 4.19, 12.21], [-2.28, 0.75, 12.4], [-11.87, -0.04, 12.77], [-9.0, -2.75, 13.46], [-1.79, 3.03, 13.84], [-7.29, -0.4, 14.03], [-3.78, 3.96, 14.36], [-3.98, 1.92, 14.51], [-2.02, 1.02, 14.62], [-5.3, 0.35, 14.78], [-10.11, -0.55, 14.89], [-10.31, -2.59, 15.04], [-10.06, -4.8, 15.37], [-12.3, -1.66, 15.56], [-8.35, -2.45, 15.94], [-2.22, 1.4, 16.63], [-5.04, 0.62, 17.0], [-10.54, -2.81, 17.19], [-10.28, -5.03, 17.52], [-7.23, -0.5, 17.68], [-12.05, -1.4, 17.79], [-8.55, -2.07, 17.95], [-3.34, 3.6, 18.05], [-3.54, 1.56, 18.21], [-10.06, -0.65, 18.54], [-5.53, 2.48, 18.73], [-1.57, 1.7, 19.11], [-12.25, -1.01, 19.79], [-8.3, -1.79, 20.19], [-3.77, 1.32, 20.37], [-10.27, -0.86, 20.67], [-10.48, -2.9, 20.87], [-5.28, 2.75, 20.92], [-1.76, 2.09, 21.07], [-9.85, -5.38, 21.2], [-3.53, 5.72, 21.33], [-3.27, 3.5, 21.66], [-2.02, 0.07, 21.91], [-11.6, -0.68, 22.28], [-8.75, -3.52, 23.01], [-1.49, 2.3, 23.3], [-3.77, 5.46, 23.45], [-3.45, 3.26, 23.76], [-3.67, 1.23, 24.12], [-1.77, 0.27, 23.98], [-11.79, -0.39, 24.26], [-9.8, -1.24, 24.36], [-10.08, -3.24, 24.57], [-9.92, -5.63, 24.97], [-12.0, -2.34, 24.88], [-4.78, 3.47, 25.35], [-9.14, 2.14, 7.13], [-8.61, -5.3, 7.58], [-3.88, -2.06, 7.67], [-7.39, 2.23, 8.02], [-7.54, 0.11, 8.06], [-5.51, -0.68, 8.3], [-5.61, 5.18, 8.58], [-6.9, -2.27, 8.28], [-7.01, -4.33, 8.56], [-10.31, 0.07, 9.09], [-5.77, 3.2, 9.28], [-8.57, 2.36, 9.63], [-5.76, -0.39, 10.27], [-1.78, -1.11, 10.66], [-7.25, -4.53, 10.85], [-3.78, -0.17, 11.2], [-3.97, -2.22, 11.35], [-5.53, 3.4, 11.43], [-8.82, 2.78, 11.62], [-6.85, 1.85, 11.75], [-0.29, -0.17, 11.89], [-6.8, -2.38, 12.21], [-9.05, 0.75, 12.4], [-5.1, -0.04, 12.77], [-5.75, 3.82, 13.46], [-8.57, 3.03, 13.84], [-4.04, 6.17, 14.03], [-7.03, -2.61, 14.36], [-7.23, -4.65, 14.51], [-8.8, 1.02, 14.62], [-12.07, 0.35, 14.78], [-3.34, -0.55, 14.89], [-7.06, 3.98, 15.04], [-6.81, 1.76, 15.37], [-5.53, -1.66, 15.56], [-5.1, 4.11, 15.94], [-9.0, 1.4, 16.63], [-11.82, 0.62, 17.0], [-7.29, 3.75, 17.19], [-7.03, 1.54, 17.52], [-3.98, 6.07, 17.68], [-5.27, -1.4, 17.79], [-5.3, 4.5, 17.95], [-6.59, -2.97, 18.05], [-10.31, 1.56, 18.21], [-3.28, -0.65, 18.54], [-8.78, -4.08, 18.73], [-8.35, 1.7, 19.11], [-5.47, -1.01, 19.79], [-5.06, 4.78, 20.19], [-10.54, 1.33, 20.38], [-3.52, -0.88, 20.66], [-7.25, 3.66, 20.85], [-8.52, -3.81, 20.94], [-8.55, 2.09, 21.09], [-6.6, 1.19, 21.22], [-6.79, -0.85, 21.37], [-6.57, -3.08, 21.72], [-8.77, 0.08, 21.94], [-4.84, -0.69, 22.29], [-5.47, 3.14, 22.94], [-8.33, 2.37, 23.33], [-7.03, -1.14, 23.53], [-6.8, -3.34, 23.85], [-10.45, 1.21, 24.11], [-8.45, 0.35, 24.08], [-5.05, -0.31, 24.26], [-3.06, -1.23, 24.36], [-6.74, 3.23, 24.53], [-6.53, 1.1, 24.69], [-5.23, -2.4, 25.05], [-8.11, -3.18, 25.51], [-3.33, 5.9, 40.87], [-10.96, -3.66, 40.24], [-6.83, -2.72, 39.9], [-8.98, -5.04, 39.09], [-9.2, -2.47, 38.51], [-1.33, 1.82, 37.73], [-7.24, -3.89, 37.51], [-9.35, -6.09, 36.52], [-9.62, -3.57, 36.2], [-6.76, -2.61, 35.3], [-7.75, -4.98, 34.97], [-9.15, -2.33, 34.02], [-10.02, -4.74, 33.79], [-7.15, -3.74, 32.84], [-11.67, 0.46, 32.51], [-9.56, -3.51, 31.59], [-0.54, 0.67, 31.26], [-7.69, -4.84, 30.28], [-7.82, -2.33, 30.09], [-9.99, -4.62, 29.23], [-10.16, -2.03, 28.72], [-11.62, 0.51, 27.98], [-8.26, -3.52, 27.21], [-10.14, -5.18, 26.72], [-8.34, 2.62, 40.87], [-5.95, -0.37, 40.24], [-1.82, 0.57, 39.9], [-3.97, -1.76, 39.09], [-4.19, 0.82, 38.51], [-6.34, -1.46, 37.73], [-2.22, -0.6, 37.51], [-4.33, -2.81, 36.52], [-4.61, -0.29, 36.2], [-1.74, 0.68, 35.3], [-2.74, -1.7, 34.97], [-4.14, 0.95, 34.02], [-5.01, -1.46, 33.79], [-2.14, -0.45, 32.84], [-6.66, 3.74, 32.51], [-4.54, -0.22, 31.61], [-5.56, -2.61, 31.27], [-2.67, -1.54, 30.33], [-2.81, 0.95, 30.08], [-4.96, -1.26, 29.26], [-5.19, 1.32, 28.75], [-6.62, 3.82, 28.03], [-3.46, -0.25, 27.54], [-5.17, -1.89, 26.76], [-4.07, 0.98, 40.87], [-5.2, 4.55, 40.24], [-11.1, -1.08, 39.9], [-3.22, 3.17, 39.09], [-3.45, 5.74, 38.51], [-5.6, 3.46, 37.73], [-11.5, -2.25, 37.51], [-3.59, 2.11, 36.52], [-3.86, 4.64, 36.2], [-11.02, -0.96, 35.3], [-2.0, 3.23, 34.97], [-3.39, 5.87, 34.02], [-4.27, 3.46, 33.79], [-11.42, -2.09, 32.84], [-2.39, 2.1, 32.51], [-3.79, 4.7, 31.64], [-4.81, 2.31, 31.32], [-1.89, 3.36, 30.29], [-12.09, -0.72, 30.1], [-4.21, 3.63, 29.37], [-0.97, -0.43, 28.66], [-2.31, 2.12, 27.89], [-12.51, -1.85, 27.65], [-4.38, 3.36, 26.97], [-9.09, -2.3, 40.87], [-10.21, 1.27, 40.24], [-6.08, 2.21, 39.9], [-8.23, -0.11, 39.09], [-8.46, 2.46, 38.51], [-10.61, 0.18, 37.73], [-6.49, 1.04, 37.51], [-8.6, -1.17, 36.52], [-8.87, 1.36, 36.2], [-6.01, 2.32, 35.3], [-7.01, -0.06, 34.97], [-8.41, 2.59, 34.02], [-9.28, 0.18, 33.79], [-6.41, 1.19, 32.84], [-7.41, -1.19, 32.51], [-8.82, 1.42, 31.61], [-9.82, -0.98, 31.29], [-6.92, 0.09, 30.3], [-7.09, 2.58, 30.13], [-9.22, 0.33, 29.28], [-5.96, -3.65, 28.71], [-7.32, -1.1, 27.93], [-7.5, 1.52, 27.57], [-9.38, 0.15, 26.9]], "relaxed_positions_A": [[-2.37, 2.14, 7.13], [-5.36, 1.27, 7.58], [-10.65, -2.06, 7.67], [-10.64, -4.34, 8.02], [-0.77, 0.11, 8.06], [-12.29, -0.68, 8.3], [-8.86, -1.39, 8.58], [-3.65, 4.3, 8.28], [-3.76, 2.24, 8.56], [-3.54, 0.07, 9.09], [-9.02, -3.37, 9.28], [-1.8, 2.36, 9.63], [-12.53, -0.39, 10.27], [-8.56, -1.11, 10.66], [-4.0, 2.03, 10.85], [-10.56, -0.17, 11.2], [-10.74, -2.22, 11.35], [-8.78, -3.17, 11.43], [-2.04, 2.78, 11.62], [-10.1, -4.71, 11.75], [-7.06, -0.17, 11.89], [-3.55, 4.19, 12.21], [-2.28, 0.75, 12.4], [-11.87, -0.04, 12.77], [-9.0, -2.75, 13.46], [-1.79, 3.03, 13.84], [-7.29, -0.4, 14.03], [-3.78, 3.96, 14.36], [-3.98, 1.92, 14.51], [-2.02, 1.02, 14.62], [-5.3, 0.35, 14.78], [-10.11, -0.55, 14.89], [-10.31, -2.59, 15.04], [-10.06, -4.8, 15.37], [-12.3, -1.66, 15.56], [-8.35, -2.45, 15.94], [-2.22, 1.4, 16.63], [-5.04, 0.62, 17.0], [-10.54, -2.81, 17.19], [-10.28, -5.03, 17.52], [-7.23, -0.5, 17.68], [-12.05, -1.4, 17.79], [-8.55, -2.07, 17.95], [-3.34, 3.6, 18.05], [-3.54, 1.56, 18.21], [-10.06, -0.65, 18.54], [-5.53, 2.48, 18.73], [-1.57, 1.7, 19.11], [-12.25, -1.01, 19.79], [-8.3, -1.79, 20.18], [-3.77, 1.33, 20.36], [-10.29, -0.87, 20.7], [-10.48, -2.9, 20.86], [-5.29, 2.75, 20.96], [-1.76, 2.08, 21.09], [-9.85, -5.39, 21.17], [-3.54, 5.72, 21.36], [-3.26, 3.5, 21.65], [-2.01, 0.06, 21.92], [-11.59, -0.67, 22.28], [-8.75, -3.51, 22.98], [-1.49, 2.29, 23.29], [-3.77, 5.49, 23.47], [-3.44, 3.26, 23.76], [-3.69, 1.22, 24.03], [-1.77, 0.28, 24.04], [-11.79, -0.37, 24.29], [-9.78, -1.24, 24.34], [-10.08, -3.24, 24.57], [-9.89, -5.6, 24.95], [-11.98, -2.34, 24.84], [-4.75, 3.43, 25.32], [-9.14, 2.14, 7.13], [-8.61, -5.3, 7.58], [-3.88, -2.06, 7.67], [-7.39, 2.23, 8.02], [-7.54, 0.11, 8.06], [-5.51, -0.68, 8.3], [-5.61, 5.18, 8.58], [-6.9, -2.27, 8.28], [-7.01, -4.33, 8.56], [-10.31, 0.07, 9.09], [-5.77, 3.2, 9.28], [-8.57, 2.36, 9.63], [-5.76, -0.39, 10.27], [-1.78, -1.11, 10.66], [-7.25, -4.53, 10.85], [-3.78, -0.17, 11.2], [-3.97, -2.22, 11.35], [-5.53, 3.4, 11.43], [-8.82, 2.78, 11.62], [-6.85, 1.85, 11.75], [-0.29, -0.17, 11.89], [-6.8, -2.38, 12.21], [-9.05, 0.75, 12.4], [-5.1, -0.04, 12.77], [-5.75, 3.82, 13.46], [-8.57, 3.03, 13.84], [-4.04, 6.17, 14.03], [-7.03, -2.61, 14.36], [-7.23, -4.65, 14.51], [-8.8, 1.02, 14.62], [-12.07, 0.35, 14.78], [-3.34, -0.55, 14.89], [-7.06, 3.98, 15.04], [-6.81, 1.76, 15.37], [-5.53, -1.66, 15.56], [-5.1, 4.11, 15.94], [-9.0, 1.4, 16.63], [-11.82, 0.62, 17.0], [-7.29, 3.75, 17.19], [-7.03, 1.54, 17.52], [-3.98, 6.07, 17.68], [-5.27, -1.4, 17.79], [-5.3, 4.5, 17.95], [-6.59, -2.97, 18.05], [-10.31, 1.56, 18.21], [-3.28, -0.65, 18.54], [-8.78, -4.08, 18.73], [-8.35, 1.7, 19.11], [-5.47, -1.01, 19.79], [-5.06, 4.78, 20.17], [-10.54, 1.33, 20.36], [-3.53, -0.88, 20.69], [-7.25, 3.65, 20.82], [-8.53, -3.82, 20.96], [-8.55, 2.09, 21.12], [-6.59, 1.18, 21.21], [-6.78, -0.86, 21.38], [-6.56, -3.08, 21.7], [-8.77, 0.07, 21.93], [-4.84, -0.72, 22.3], [-5.48, 3.17, 22.93], [-8.32, 2.37, 23.32], [-7.02, -1.14, 23.53], [-6.8, -3.34, 23.86], [-10.44, 1.2, 24.08], [-8.46, 0.33, 24.09], [-5.07, -0.29, 24.29], [-3.07, -1.22, 24.39], [-6.76, 3.25, 24.58], [-6.55, 1.11, 24.7], [-5.23, -2.43, 25.07], [-8.1, -3.21, 25.48], [-3.32, 5.97, 40.94], [-10.95, -3.59, 40.31], [-6.82, -2.65, 39.97], [-8.97, -4.97, 39.16], [-9.2, -2.4, 38.58], [-1.33, 1.89, 37.8], [-7.23, -3.82, 37.58], [-9.34, -6.03, 36.59], [-9.61, -3.5, 36.27], [-6.75, -2.54, 35.37], [-7.75, -4.91, 35.04], [-9.14, -2.26, 34.09], [-10.02, -4.67, 33.86], [-7.14, -3.67, 32.91], [-11.67, 0.52, 32.58], [-9.57, -3.46, 31.65], [-0.53, 0.73, 31.3], [-7.72, -4.8, 30.33], [-7.83, -2.29, 30.14], [-10.01, -4.6, 29.24], [-10.15, -2.03, 28.74], [-11.65, 0.54, 28.01], [-8.31, -3.51, 27.19], [-10.16, -5.17, 26.72], [-8.34, 2.69, 40.94], [-5.94, -0.3, 40.31], [-1.81, 0.64, 39.97], [-3.96, -1.69, 39.16], [-4.19, 0.89, 38.58], [-6.34, -1.39, 37.8], [-2.22, -0.54, 37.58], [-4.33, -2.74, 36.59], [-4.6, -0.22, 36.27], [-1.74, 0.75, 35.37], [-2.74, -1.63, 35.04], [-4.13, 1.02, 34.09], [-5.0, -1.39, 33.86], [-2.13, -0.38, 32.91], [-6.66, 3.81, 32.58], [-4.54, -0.17, 31.66], [-5.54, -2.55, 31.32], [-2.69, -1.52, 30.37], [-2.83, 0.97, 30.11], [-4.99, -1.24, 29.27], [-5.18, 1.33, 28.76], [-6.66, 3.84, 28.05], [-3.43, -0.23, 27.53], [-5.2, -1.88, 26.78], [-4.07, 1.05, 40.94], [-5.2, 4.62, 40.31], [-11.09, -1.01, 39.97], [-3.22, 3.24, 39.16], [-3.44, 5.81, 38.58], [-5.59, 3.53, 37.8], [-11.5, -2.18, 37.58], [-3.58, 2.18, 36.59], [-3.86, 4.71, 36.27], [-11.02, -0.9, 35.37], [-1.99, 3.3, 35.04], [-3.39, 5.94, 34.09], [-4.26, 3.53, 33.86], [-11.41, -2.03, 32.91], [-2.39, 2.17, 32.58], [-3.79, 4.74, 31.68], [-4.79, 2.37, 31.35], [-1.89, 3.38, 30.34], [-12.12, -0.7, 30.14], [-4.22, 3.65, 29.37], [-0.97, -0.44, 28.69], [-2.37, 2.13, 27.92], [-12.55, -1.86, 27.68], [-4.44, 3.43, 26.97], [-9.08, -2.24, 40.94], [-10.21, 1.34, 40.31], [-6.08, 2.28, 39.97], [-8.23, -0.04, 39.16], [-8.45, 2.53, 38.58], [-10.61, 0.25, 37.8], [-6.49, 1.11, 37.58], [-8.6, -1.1, 36.59], [-8.87, 1.42, 36.27], [-6.0, 2.39, 35.37], [-7.0, 0.01, 35.04], [-8.4, 2.66, 34.09], [-9.27, 0.25, 33.86], [-6.4, 1.26, 32.91], [-7.4, -1.12, 32.58], [-8.82, 1.46, 31.66], [-9.8, -0.92, 31.33], [-6.92, 0.13, 30.36], [-7.11, 2.61, 30.17], [-9.25, 0.36, 29.3], [-6.0, -3.64, 28.74], [-7.34, -1.06, 27.96], [-7.51, 1.54, 27.63], [-9.43, 0.14, 26.94]], "largest_force_eV_per_A": 0.023}, "run_times": ["structure search with the learned potential PET-MAD and D3 (240 atoms): 664 s on 16 vCPUs (AMD EPYC).", "r²SCAN+rVV10 potentials and edges of a bulk crystal in our DFT code (12 atoms): 6 s on 16 vCPUs (AMD EPYC).", "HSE06 band edges of a bulk crystal in our DFT code (12 atoms): 7 s on 16 vCPUs (AMD EPYC).", "r²SCAN+rVV10 relaxation of a slab in our DFT code, 3 runs (96 to 240 atoms): 112 to 820 s each on 16 vCPUs (Intel Xeon).", "r²SCAN+rVV10 single point of a slab in our DFT code (240 atoms): 348 s on 60 vCPUs (Intel Xeon).", "r²SCAN+rVV10 single point of a slab in our DFT code, 2 runs (96 to 144 atoms): 184 to 241 s each on 16 vCPUs (Intel Xeon)."]}